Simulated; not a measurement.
{"series": "A film of ZrO₂, 8 cation planes thick, at the polar bulk's lattice, between Pt(110) electrodes", "what_changes": "the film's phase, on a face of the fluorite's cube", "about": "These values are gathered from the members' own records, and the series may have further members that aren't given here. A pair of members is compared in the methods that have both. The methods disagree on it if two put it in opposite orders, each by more than any stated margin, and it's otherwise too close to tell if one is within that margin. Signs are counted likewise. A percentage is null where the mean size is within the margin. Agreement between methods doesn't show that they're right.", "quantities": [{"quantity": "the mean of the two faces' electron barriers, with HSE06's band edges, in eV", "methods_and_checks": ["Each is a shorted, periodic stack at 0 K, relaxed in r²SCAN+rVV10 in VASP from one domain, with interfaces that the learned potential PET-MAD proposed. The other methods are single points on that structure. The electrodes are strained onto the film, by amounts and in cells that can differ between members. An alloy is one ordered arrangement. A stack with an electrode of pure Fe, Co or Ni has collinear spin, and any other has no spin, even if it's magnetic. A barrier is the distance from the Fermi level to the film's band edge, extrapolated to its outermost cations along the straight line of the electrostatic potential at its middle's atoms, whose slope is the field. In a polar (001) fluorite that line is fitted with a tail from each face, which falls to 31% a plane, so its field is the one that the middle would have without the faces' distortions. The values with HSE06's edges are r²SCAN+rVV10's, moved by HSE06's shift of the edge in the film's bulk, so for one bulk their changes are r²SCAN+rVV10's own. These ideal interfaces miss our marks against measured ones, which are rough, oxidised and full of defects. Our 52 barriers with HSE06's edges are a mean of 0.6 eV (28%) off, counting three that we couldn't calculate as wholly wrong, and their changes between electrodes 0.47 eV (94%), with 71% of signs right. In GaN the Fermi level always came out too near the valence band, by up to 1.2 eV. In our own tests, HSE06 in the whole stack differed from its edges alone by a mean of 0.15 eV, and by up to 0.7 (25%). An electrode twice as thick moved two stacks' barriers by up to 0.07 eV (3%), and Quantum ESPRESSO matched VASP's PBEsol barriers to a mean of 0.01 eV (under 1%). Faces of nearly the same energy can have very different barriers, and the search can miss a lower one. Between HfO₂, Hf₀.₅Zr₀.₅O₂ and ZrO₂ on one electrode, beyond the usual shift between those films, 30% of the barriers differed by over 0.25 eV (14% of their mean), and the worst by 2.5 eV, which can reverse the change on switching. So such a difference may come from the face that was found, and not from the film or electrode."], "members": [{"member": "monoclinic (P2₁/c)", "note": "The film is reconstructed at a face, which can move a barrier by several tenths of an eV. It has doubts on a distorted electrode.", "HSE06's edges on r²SCAN+rVV10's line-up": 2.12}, {"member": "polar (Pca2₁)", "note": "The film is reconstructed at a face, which can move a barrier by several tenths of an eV. It has doubts on a distorted electrode.", "HSE06's edges on r²SCAN+rVV10's line-up": 3.1}, {"member": "tetragonal (P4₂/nmc)", "note": "It has doubts on a distorted electrode.", "HSE06's edges on r²SCAN+rVV10's line-up": 2.35}]}, {"quantity": "the mean of the two faces' electron barriers, in eV", "methods_and_checks": ["Each is a shorted, periodic stack at 0 K, relaxed in r²SCAN+rVV10 in VASP from one domain, with interfaces that the learned potential PET-MAD proposed. The other methods are single points on that structure. The electrodes are strained onto the film, by amounts and in cells that can differ between members. An alloy is one ordered arrangement. A stack with an electrode of pure Fe, Co or Ni has collinear spin, and any other has no spin, even if it's magnetic. A barrier is the distance from the Fermi level to the film's band edge, extrapolated to its outermost cations along the straight line of the electrostatic potential at its middle's atoms, whose slope is the field. In a polar (001) fluorite that line is fitted with a tail from each face, which falls to 31% a plane, so its field is the one that the middle would have without the faces' distortions. These ideal interfaces miss our marks against measured ones, which are rough, oxidised and full of defects. Our 52 barriers with HSE06's edges are a mean of 0.6 eV (28%) off, counting three that we couldn't calculate as wholly wrong, and their changes between electrodes 0.47 eV (94%), with 71% of signs right. In GaN the Fermi level always came out too near the valence band, by up to 1.2 eV. In our own tests, HSE06 in the whole stack differed from its edges alone by a mean of 0.15 eV, and by up to 0.7 (25%). An electrode twice as thick moved two stacks' barriers by up to 0.07 eV (3%), and Quantum ESPRESSO matched VASP's PBEsol barriers to a mean of 0.01 eV (under 1%). Faces of nearly the same energy can have very different barriers, and the search can miss a lower one. Between HfO₂, Hf₀.₅Zr₀.₅O₂ and ZrO₂ on one electrode, beyond the usual shift between those films, 30% of the barriers differed by over 0.25 eV (14% of their mean), and the worst by 2.5 eV, which can reverse the change on switching. So such a difference may come from the face that was found, and not from the film or electrode."], "members": [{"member": "monoclinic (P2₁/c)", "note": "The film is reconstructed at a face, which can move a barrier by several tenths of an eV. It has doubts on a distorted electrode.", "r²SCAN+rVV10": 1.73, "PBEsol": 1.48, "LDA": 1.43, "RPBE": 1.55, "TASK": 2.16}, {"member": "polar (Pca2₁)", "note": "The film is reconstructed at a face, which can move a barrier by several tenths of an eV. It has doubts on a distorted electrode.", "r²SCAN+rVV10": 2.7, "PBEsol": 2.37, "LDA": 2.33, "RPBE": 2.42, "TASK": 3.14}, {"member": "tetragonal (P4₂/nmc)", "note": "It has doubts on a distorted electrode.", "r²SCAN+rVV10": 1.92, "PBEsol": 1.64, "LDA": 1.6, "RPBE": 1.69, "TASK": 2.29}], "agreement": {"margin": 0.05, "all methods": {"on_each_member's_sign": {"agree": 3, "disagree": 0}, "on_each_pair's_order": {"agree": 3, "disagree": 0}}, "PBEsol against r²SCAN+rVV10": {"on_each_member's_sign": {"agree": 3, "disagree": 0}, "on_each_pair's_order": {"agree": 3, "disagree": 0}, "mean_difference": -0.287, "mean_absolute_difference_as_percent_of_the_mean_size": 13.5, "mean_absolute_difference_in_changes_between_members_as_percent_of_their_mean_size": 8.2}, "LDA against r²SCAN+rVV10": {"on_each_member's_sign": {"agree": 3, "disagree": 0}, "on_each_pair's_order": {"agree": 3, "disagree": 0}, "mean_difference": -0.33, "mean_absolute_difference_as_percent_of_the_mean_size": 15.6, "mean_absolute_difference_in_changes_between_members_as_percent_of_their_mean_size": 7.2}, "RPBE against r²SCAN+rVV10": {"on_each_member's_sign": {"agree": 3, "disagree": 0}, "on_each_pair's_order": {"agree": 3, "disagree": 0}, "mean_difference": -0.23, "mean_absolute_difference_as_percent_of_the_mean_size": 10.9, "mean_absolute_difference_in_changes_between_members_as_percent_of_their_mean_size": 10.3}, "TASK against r²SCAN+rVV10": {"on_each_member's_sign": {"agree": 3, "disagree": 0}, "on_each_pair's_order": {"agree": 3, "disagree": 0}, "mean_difference": 0.413, "mean_absolute_difference_as_percent_of_the_mean_size": 19.5, "mean_absolute_difference_in_changes_between_members_as_percent_of_their_mean_size": 7.2}}}, {"quantity": "the energy over the polar capacitor's, in meV per formula unit", "methods_and_checks": ["Each is a shorted, periodic stack at 0 K, relaxed in r²SCAN+rVV10 in VASP from one domain, with interfaces that the learned potential PET-MAD proposed. The other methods are single points on that structure. The electrodes are strained onto the film, by amounts and in cells that can differ between members. An alloy is one ordered arrangement. A stack with an electrode of pure Fe, Co or Ni has collinear spin, and any other has no spin, even if it's magnetic. These energies have no measured values to be checked against. Faces of nearly the same energy can have very different barriers, and the search can miss a lower one. Between HfO₂, Hf₀.₅Zr₀.₅O₂ and ZrO₂ on one electrode, beyond the usual shift between those films, 30% of the barriers differed by over 0.25 eV (14% of their mean), and the worst by 2.5 eV, which can reverse the change on switching. So such a difference may come from the face that was found, and not from the film or electrode."], "members": [{"member": "monoclinic (P2₁/c)", "note": "The film is reconstructed at a face, which can move a barrier by several tenths of an eV. It has doubts on a distorted electrode.", "r²SCAN+rVV10": -14.4, "PBEsol": -31.14, "LDA": -14.95, "RPBE": -85.53}, {"member": "tetragonal (P4₂/nmc)", "note": "It has doubts on a distorted electrode.", "r²SCAN+rVV10": 35.13, "PBEsol": 34.68, "LDA": 35.57, "RPBE": 22.35}], "agreement": {"margin": 3.0, "all methods": {"on_each_member's_sign": {"agree": 2, "disagree": 0}, "on_each_pair's_order": {"agree": 1, "disagree": 0}}, "PBEsol against r²SCAN+rVV10": {"on_each_member's_sign": {"agree": 2, "disagree": 0}, "on_each_pair's_order": {"agree": 1, "disagree": 0}, "mean_difference": -8.6, "mean_absolute_difference_as_percent_of_the_mean_size": 34.7, "mean_absolute_difference_in_changes_between_members_as_percent_of_their_mean_size": 32.9}, "LDA against r²SCAN+rVV10": {"on_each_member's_sign": {"agree": 2, "disagree": 0}, "on_each_pair's_order": {"agree": 1, "disagree": 0}, "mean_difference": -0.055, "mean_absolute_difference_as_percent_of_the_mean_size": 2.0, "mean_absolute_difference_in_changes_between_members_as_percent_of_their_mean_size": 2.0}, "RPBE against r²SCAN+rVV10": {"on_each_member's_sign": {"agree": 2, "disagree": 0}, "on_each_pair's_order": {"agree": 1, "disagree": 0}, "mean_difference": -42.0, "mean_absolute_difference_as_percent_of_the_mean_size": 169.4, "mean_absolute_difference_in_changes_between_members_as_percent_of_their_mean_size": 117.8}}}]}